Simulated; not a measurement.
{"series": "Paramagnetic P on a cation's site, where that cation's formal charge and the defect's charge add to +2, with S = 1/2", "what_changes": "the host or the site, and with them perhaps the atom that holds the spin", "about": "These values are gathered from the members' own records, and the series may have further members that aren't given here. A pair of members is compared in the methods that have both. The methods disagree on it if two put it in opposite orders, each by more than any stated margin, and it's otherwise too close to tell if one is within that margin. Signs are counted likewise. A percentage is null where the mean size is within the margin. Agreement between methods doesn't show that they're right.", "quantities": [{"quantity": "the isotropic hyperfine coupling of ³¹P, in MHz", "methods_and_checks": ["These are calculated by DFT in VASP, in HSE06, a dielectric-dependent PBE0, r²SCAN and PBEsol, all at HSE06's static structure, with no spin–orbit coupling. Even in the hybrids, a small isotropic part can be off by tens of per cent or more for that reason, as each record's tests on radicals show. Each cell has one k-point. For the same spin density a coupling goes as 1/S. Against measured couplings, HSE06's median error in size was 7% for nuclei other than transition-metal guests' own, which passed our check, and 39% for those, which missed it: d³ and d⁵ ions were too small, and the d⁷ and d⁸ ions of Co, Ni and Cu too large."], "members": [{"member": "P_Al(-1) in wurtzite AlN", "note": "never the lowest charge", "HSE06": 492.0, "DD-PBE0": 483.0, "r²SCAN": 578.0, "PBEsol": 435.0}, {"member": "P_Al(-1) in α-Al₂O₃", "HSE06": -232.0, "DD-PBE0": -254.0, "r²SCAN": -114.0}, {"member": "P_Si(-2) in hafnon, HfSiO₄", "note": "never the lowest charge", "HSE06": 1876.0, "DD-PBE0": 1891.0, "r²SCAN": 1908.0, "PBEsol": 1660.0}, {"member": "P_Si(-2) in orthorhombic Si₂N₂O", "note": "never the lowest charge", "HSE06": 272.0, "DD-PBE0": 295.0, "r²SCAN": 421.0}, {"member": "P_Si(-2) in zircon, ZrSiO₄", "note": "a small coupling of Zr is rough; never the lowest charge", "HSE06": 1804.0, "DD-PBE0": 1813.0, "r²SCAN": 1813.0, "PBEsol": 1520.0}, {"member": "P_Si(-2) in β-Si₃N₄", "note": "never the lowest charge", "HSE06": 331.0, "DD-PBE0": 327.0, "r²SCAN": 444.0}]}, {"quantity": "the net spin in the space that is nearer to the guest than to any other atom, in electrons", "methods_and_checks": ["These are calculated by DFT in VASP, in HSE06, a dielectric-dependent PBE0, r²SCAN and PBEsol, all at HSE06's static structure, with no spin–orbit coupling. Even in the hybrids, a small isotropic part can be off by tens of per cent or more for that reason, as each record's tests on radicals show. Each cell has one k-point. For the same spin density a coupling goes as 1/S. Against measured couplings, HSE06's median error in size was 7% for nuclei other than transition-metal guests' own, which passed our check, and 39% for those, which missed it: d³ and d⁵ ions were too small, and the d⁷ and d⁸ ions of Co, Ni and Cu too large."], "members": [{"member": "P_Al(-1) in wurtzite AlN", "note": "never the lowest charge", "HSE06": 0.502, "DD-PBE0": 0.501, "r²SCAN": 0.492, "PBEsol": 0.461}, {"member": "P_Al(-1) in α-Al₂O₃", "HSE06": 0.68, "DD-PBE0": 0.686, "r²SCAN": 0.667, "PBEsol": 0.644}, {"member": "P_Si(-2) in hafnon, HfSiO₄", "note": "never the lowest charge", "HSE06": 0.512, "DD-PBE0": 0.515, "r²SCAN": 0.505, "PBEsol": 0.462}, {"member": "P_Si(-2) in orthorhombic Si₂N₂O", "note": "never the lowest charge", "HSE06": 0.658, "DD-PBE0": 0.665, "r²SCAN": 0.649, "PBEsol": 0.613}, {"member": "P_Si(-2) in zircon, ZrSiO₄", "note": "a small coupling of Zr is rough; never the lowest charge", "HSE06": 0.492, "DD-PBE0": 0.495, "r²SCAN": 0.476, "PBEsol": 0.42}, {"member": "P_Si(-2) in β-Si₃N₄", "note": "never the lowest charge", "HSE06": 0.573, "DD-PBE0": 0.574, "r²SCAN": 0.562, "PBEsol": 0.523}], "agreement": {"margin": 0.02, "all methods": {"on_each_member's_sign": {"agree": 6, "disagree": 0}, "on_each_pair's_order": {"agree": 11, "disagree": 0, "too_close_to_tell": 4}}, "DD-PBE0 against HSE06": {"on_each_member's_sign": {"agree": 6, "disagree": 0}, "on_each_pair's_order": {"agree": 12, "disagree": 0, "too_close_to_tell": 3}, "mean_difference": 0.00317, "mean_absolute_difference_as_percent_of_the_mean_size": 0.6, "mean_absolute_difference_in_changes_between_members_as_percent_of_their_mean_size": 3.7}, "r²SCAN against HSE06": {"on_each_member's_sign": {"agree": 6, "disagree": 0}, "on_each_pair's_order": {"agree": 11, "disagree": 0, "too_close_to_tell": 4}, "mean_difference": -0.011, "mean_absolute_difference_as_percent_of_the_mean_size": 1.9, "mean_absolute_difference_in_changes_between_members_as_percent_of_their_mean_size": 3.9}, "PBEsol against HSE06": {"on_each_member's_sign": {"agree": 6, "disagree": 0}, "on_each_pair's_order": {"agree": 12, "disagree": 0, "too_close_to_tell": 3}, "mean_difference": -0.049, "mean_absolute_difference_as_percent_of_the_mean_size": 8.6, "mean_absolute_difference_in_changes_between_members_as_percent_of_their_mean_size": 14.4}}}]}